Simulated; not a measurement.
{"formula": "NaRh2(P2O7)2", "space_group": "P-1", "property": "magnetic ground state among collinear orders", "method": {"name": "r²SCAN", "program": "dft", "known_error": "On oxides and halides that come out as metals without a U in our tests, it told rightly whether a magnet has a net moment or is an antiferromagnet in 25 of 44, and gave moments to 32 of 38 that have no magnetic order. Its competing phases and elements may have used any of our builds. Put on one zero, their energies agreed within 0.13 meV per atom in nine of ten, but about one magnetic run in fifty ended in another state."}, "notes": ["The moments are spins alone, and a site's is that within a sphere whose radius is about 0.4 of its atom's shortest bond.", "A label such as Rh1 counts that element's sites, in the structure's order.", "Without a U, r²SCAN can turn an insulating oxide or halide with moments into a metal.", "r²SCAN can give a metal moments that are too large, or that the real one lacks, and can choose the wrong order."], "caution": "Some of these results are doubtful; see the notes after them.", "structure": {"cell": {"a": 4.752, "b": 6.963, "c": 7.859, "alpha": 91, "beta": 91.58, "gamma": 107.01}, "sites": [["Na", "1a", 0, 0, 0], ["Rh", "1b", 0, 0, 0.5], ["Rh", "1e", 0.5, 0.5, 0], ["P", "2i", 0.0429, 0.6318, 0.7588], ["P", "2i", 0.384, 0.7611, 0.3052], ["O", "2i", 0.1059, 0.3358, 0.0767], ["O", "2i", 0.1312, 0.8216, 0.6593], ["O", "2i", 0.1851, 0.5408, 0.3514], ["O", "2i", 0.1905, 0.9029, 0.3036], ["O", "2i", 0.3174, 0.566, 0.7899], ["O", "2i", 0.3782, 0.2034, 0.5556], ["O", "2i", 0.4897, 0.7559, 0.1227]], "relaxed_in": "r²SCAN", "starting_structure": "a guess, made by putting other elements into another crystal's structure, and relaxing or resizing it with learned potentials"}, "values": {"magnetic_order": "ferromagnetic", "kind_of_order_is_decided_in_this_method": false, "net_moment_μB_per_formula_unit": 1.0, "magnetisation_T": 0.047, "site_moments_μB": {"Rh1": 0.26, "Rh2": 0.24, "O6": 0.05}, "spin_polarisation_at_fermi_level_percent": -100, "whole_band_gap_of_the_insulating_spin_eV": 2.0, "list_of_orders": [{"order": "parallel spins", "energy_meV_per_magnetic_atom": 0}, {"order": "spins opposed in none of the Rh1–Rh1 pairs at 4.75 Å, none of the Rh1–Rh2 pairs at 5.23 Å, all at 5.42 Å and all of the Rh1–Rh1 pairs at 6.96 Å", "energy_meV_per_magnetic_atom": 1.7}, {"order": "spins opposed in none of the Rh1–Rh1 pairs at 4.75 Å, half of the Rh1–Rh2 pairs at 5.23 Å, half at 5.42 Å and all of the Rh1–Rh1 pairs at 6.96 Å", "energy_meV_per_magnetic_atom": 6.6}, {"order": "spins opposed in all of the Rh1–Rh1 pairs at 4.75 Å, none of the Rh1–Rh2 pairs at 5.23 Å, all at 5.42 Å and none of the Rh1–Rh1 pairs at 6.96 Å", "energy_meV_per_magnetic_atom": 8.0}]}, "ground_state": {"method": "r²SCAN", "program": "dft", "energy_above_hull_meV_per_atom": 0}, "notes_on_the_results": {"notes": ["By their coarse meshes of k-points, the list's energies can be several meV off.", "The polarisation is averaged over about 0.1 eV, and is negative since it favours the minority spin.", "The crystal's relaxation began in space group P1 with 21 atoms in the primitive cell, and ended within 0.03 Å of the higher symmetry of space group P-1.", "The magnetic order is undecided, since the lowest states are too close to rank with confidence. One of them has opposed spins and no net moment, and the values are for another.", "This is the lowest state found from 14 collinear starts. The list's distances and energies, per Rh, are from rougher runs with fewer k-points, on the structure relaxed from parallel spins. With the two compared states relaxed and with the full k-points, the best other state lies 1.8 meV per Rh higher. The list leaves out further states, from +6.7 up.", "The ground state's Fermi level lies about 0.2 eV below a gap of about 1.6 eV, with 1 hole between them for every 21 atoms. A functional without exact exchange, or a high symmetry, can spread out a carrier that the real crystal traps. It is a half-metal, with its gap in the majority spin."]}}